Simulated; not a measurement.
{"material": "P4bm Ba₂TiSi₂O₈(100) on P3₁21 AlAsO₄(0001)", "family": "junctions of semiconductors and insulators", "design": {"substrate": "AlAsO4", "film": "Ba2TiSi2O8", "fit": 1}, "method": "One abrupt interface between two stoichiometric slabs in vacuum, at 0 K, with the film strained to the substrate. Indices are on the axes of each space group's standard setting. Each crystal was relaxed beforehand in r²SCAN+rVV10 in VASP. The learned potential PET-MAD ranked its faces and endings, and with D3 chose the arrangement, and but for magnetic metals and some other magnets set the film's thinning and inner displacements and each slab's far face, which DFT holds as they are. r²SCAN+rVV10 in our DFT code (PAW, 480 eV, dipole correction) relaxed up to 6 Å on each side of the interface, and the same atoms of each slab alone, for up to three pairs of endings. The values are those of the pair with the highest work of separation less the cost of its two cuts, which is the potential's less what the bare slabs gain in DFT. Band edges are those of the unstrained bulk crystals in HSE06, plus any spin–orbit shift from r²SCAN in VASP, lined up by the atoms' potentials in each slab's middle, and followed to the interface along any field there.", "check_against_measurements": {"summary": "The valence offsets were compared with published measurements on 103 pairs, whatever face was measured, and the conduction offsets on 40, many of them derived from measured gaps. They were 0.91 and 0.93 eV off (root mean square). Half of the valence offsets were within 0.38 eV, but 19 missed by over 1 eV, and the worst by 3.9 eV. Sorted afterwards, those with a face that is said to be made neutral by a partly filled plane, or with a warning of a field, did no better than predicting no change, and those with a gap of over 6 eV were about 1.2 eV off. The work and the dipole are unchecked. About a fifth of the library was added after this comparison: most of its magnets, ordered alloys and semimetals, every crystal of over 24 atoms, and those with Pr, Nd or a noble gas.", "properties": {"valence offset": {"bar": "missed, with a mean error in a change of 0.92 eV, against a bar of 0.35 and 1.76 for predicting no change", "least_change_taken_as_resolved": "0.95 eV"}, "conduction offset": {"bar": "missed, with a mean error in a change of 0.70 eV, against a bar of 0.35 and 1.42 for predicting no change", "least_change_taken_as_resolved": "0.95 eV"}}}, "warnings": ["Only those faces of Ba₂TiSi₂O₈ that have small cells were tried, so it may have one of lower energy.", "Nothing tests how far the two crystals would react in time, or whether this interface could be grown. Other faces, endings or oxygen contents can give very different values."], "caution": "Some of these results are doubtful; see the notes after them.", "substrate": {"formula": "AlAsO4", "space_group": "P3_121", "lattice_lengths_A": [4.959, 4.959, 11.207], "face": "(0001)", "cells_in_the_ending": 4, "outer_planes_before_relaxing": "Al₂, O₄ at 0.6 Å, O₄ at 1.4 Å, As₄ at 1.9 Å", "on_the_relaxed_bare_face": "each element's outermost atom lies at a depth of 0.0 Å for O, 0.7 Å for Al and 1.4 Å for As", "hse06_gap_eV": 6.23, "r2scan_rvv10_gap_without_spin_orbit_coupling_eV": 4.91, "spin_orbit_coupling_included": true, "bare_ionisation_energy_eV": 9.62, "bare_electron_affinity_eV": 3.39}, "film": {"formula": "Ba2TiSi2O8", "space_group": "P4bm", "lattice_lengths_A": [8.534, 8.534, 5.156], "face": "(100)", "cells_in_the_ending": 1, "outer_planes_before_relaxing": "O, Ba at 1.0 Å, SiO at 1.4 Å, O at 1.8 Å", "on_the_relaxed_bare_face": "each element's outermost atom lies at a depth of 0.0 Å for O, 0.7 Å for Ba, 1.2 Å for Si and 2.6 Å for Ti", "note": "The lattice lengths are the unstrained crystal's, and the bare levels the strained film's.", "hse06_gap_eV": 5.86, "r2scan_rvv10_gap_without_spin_orbit_coupling_eV": 4.41, "spin_orbit_coupling_included": true, "bare_ionisation_energy_eV": 7.54, "bare_electron_affinity_eV": 1.67}, "fit": "2 cells of Ba₂TiSi₂O₈(100) on 4 of AlAsO₄(0001), with [011] along [11-20], in 85.2 Å² and 250 atoms; the film is strained by +0.6% and −3.8% in the plane and +1.0% along its normal", "values": {"valence_offset_eV": 0.21, "conduction_offset_eV": -0.16, "work_of_separation_J_per_m2": 1.81, "shortest_distance_across_A": 1.72, "interface_dipole_eV": -1.87, "alignment": "straddling (type I), with the lower conduction edge in Ba₂TiSi₂O₈ and the higher valence edge in Ba₂TiSi₂O₈"}, "standard_errors": {}, "definitions": {"valence_offset_eV": "The film's valence edge less the substrate's.", "conduction_offset_eV": "The film's conduction edge less the substrate's.", "work_of_separation_J_per_m2": "The energy to part the interface into two relaxed slabs, with the film still strained.", "shortest_distance_across_A": "The shortest distance between an atom of the substrate and one of the film.", "interface_dipole_eV": "How far joining raises the film's levels against the substrate's, from where a common vacuum level puts them."}, "search": ["the learned potential PET-MAD, with D3's dispersion, relaxed 96 placings, and has a work of separation of 1.84 J/m² for this one", "AlAsO₄(0001) is made neutral by a partly filled outer plane, and ends, before relaxing and in 4 cells of its face, in Al₂, O₄ at 0.6 Å, O₄ at 1.4 Å, As₄ at 1.9 Å", "Ba₂TiSi₂O₈ ends, before relaxing and in one cell of its face, in O, Ba at 1.0 Å, SiO at 1.4 Å, O at 1.8 Å"], "other_endings": [], "bonding": "shortest distance across 1.72 Å (O–Al, the film's atom first); contacts within 1.17 times their covalent radii and 0.7 Å of both atoms' shortest: O–Al 4.7 per nm² at 1.72–1.76 Å, Ti–O 2.3 per nm² at 2.14 Å, Ba–O 9.4 per nm² at 2.76–2.93 Å, Ba–As 2.3 per nm² at 3.45 Å", "structure": {"cell_A": [[9.917, 0.0, 0.0], [-4.959, 8.588, 0.0], [0.0, 0.0, 53.76]], "symbols": "Al Al O O O O O O O O As As As As O O O O O O O O Al Al Al Al O O O O O O O O As As As As O O O O O O O O Al Al Al Al O O O O O O O O As As As As O O O O O O O O Al Al Al Al O O O O O O O O As As As As O O O O O O O O Al Al Al Al O O O O O O O O As As As As O O O O O O O O Al Al O Ba Si O O Ti O O O O Si Ba O O Ba Si O O Ti O O O O Si Ba O O Ba Si O O Ti O O O O Si Ba O O Ba Si O O Ti O O O O Si Ba O O Ba Si O O Ti O O O O Si Ba O O Ba Si O O Ti O O O O Si Ba O O Ba Si O O Ti O O O O Si Ba O O Ba Si O O Ti O O O O Si Ba O O Ba Si O O Ti O O O O Si Ba O O Ba Si O O Ti O O O O Si Ba O", "substrate_atoms": 120, "positions_from_the_learned_potential_A": [[-2.66, 5.19, 7.63], [4.26, 1.01, 7.33], [3.49, 8.47, 6.85], [5.78, 4.18, 7.29], [-2.06, 8.52, 7.12], [1.29, 5.02, 7.13], [5.68, 0.03, 7.56], [3.87, 2.51, 8.21], [-3.51, 6.68, 8.34], [-1.45, 3.9, 7.25], [7.44, 0.26, 8.03], [4.73, 3.93, 8.62], [-2.83, 8.2, 8.64], [0.02, 4.57, 7.99], [7.31, 1.68, 8.89], [3.72, 5.2, 8.98], [1.16, 0.91, 9.03], [-1.17, 5.63, 8.82], [2.94, 7.86, 9.42], [5.76, 3.74, 9.9], [-1.62, 8.15, 9.79], [0.61, 3.69, 9.35], [3.78, 6.56, 10.19], [6.5, 2.18, 10.32], [-1.05, 6.54, 10.32], [1.28, 2.34, 10.19], [7.91, 2.77, 11.08], [5.45, 6.8, 10.84], [2.93, 2.51, 10.85], [0.55, 6.84, 10.86], [2.93, 5.98, 11.62], [5.39, 1.58, 11.59], [-2.03, 6.0, 11.66], [0.44, 1.69, 11.6], [-1.11, 1.93, 12.18], [-3.59, 6.22, 12.18], [3.84, 1.93, 12.18], [1.37, 6.22, 12.18], [8.2, 0.44, 12.68], [5.72, 4.74, 12.68], [3.24, 0.44, 12.68], [0.76, 4.74, 12.68], [1.24, 7.27, 13.5], [3.72, 2.98, 13.5], [-3.72, 7.27, 13.5], [-1.24, 2.98, 13.5], [2.24, 8.59, 14.05], [4.72, 4.29, 14.05], [-2.72, 8.59, 14.05], [-0.24, 4.29, 14.05], [6.2, 1.32, 14.61], [3.72, 5.61, 14.61], [1.24, 1.32, 14.61], [-1.24, 5.61, 14.61], [3.24, 8.15, 15.43], [5.72, 3.85, 15.43], [-1.72, 8.15, 15.43], [0.76, 3.85, 15.43], [3.84, 6.66, 15.92], [6.32, 2.37, 15.92], [-1.11, 6.66, 15.92], [1.37, 2.37, 15.92], [7.92, 2.58, 16.41], [5.44, 6.88, 16.41], [2.96, 2.58, 16.41], [0.48, 6.88, 16.41], [3.0, 6.02, 17.23], [5.48, 1.73, 17.23], [-1.96, 6.02, 17.23], [0.52, 1.73, 17.23], [-1.12, 1.94, 17.79], [-3.6, 6.23, 17.79], [3.84, 1.94, 17.79], [1.36, 6.23, 17.79], [8.16, 0.41, 18.34], [5.68, 4.71, 18.34], [3.2, 0.41, 18.34], [0.72, 4.71, 18.34], [1.24, 7.32, 19.16], [3.72, 3.02, 19.16], [-3.72, 7.32, 19.16], [-1.24, 3.02, 19.16], [7.14, 0.02, 19.64], [4.66, 4.31, 19.64], [-2.69, 8.56, 19.66], [-0.21, 4.26, 19.66], [6.0, 1.14, 20.15], [3.52, 5.44, 20.15], [1.45, 1.34, 20.14], [-1.03, 5.63, 20.14], [3.14, 8.12, 20.93], [5.62, 3.82, 20.93], [-1.74, 8.14, 20.99], [0.74, 3.85, 20.99], [3.67, 6.57, 21.5], [6.15, 2.28, 21.5], [-1.03, 6.65, 21.56], [1.45, 2.36, 21.56], [7.84, 2.07, 21.76], [5.36, 6.35, 21.75], [2.88, 2.78, 22.54], [0.4, 7.07, 22.54], [2.98, 6.48, 23.15], [5.45, 2.19, 23.15], [-2.1, 5.75, 22.58], [0.37, 1.46, 22.58], [8.75, 1.75, 23.13], [6.27, 6.05, 23.12], [3.88, 2.19, 23.77], [1.4, 6.49, 23.77], [8.18, 0.7, 24.27], [5.71, 5.0, 24.28], [3.63, 0.55, 24.04], [1.16, 4.84, 24.03], [1.44, 7.26, 25.29], [3.92, 2.97, 25.29], [-3.81, 7.59, 23.83], [-1.33, 3.29, 23.85], [2.13, 0.07, 24.74], [-0.35, 4.36, 24.75], [-0.44, 0.93, 46.91], [-3.28, 8.39, 46.2], [8.47, 0.91, 45.68], [7.67, 2.28, 45.48], [2.49, 8.23, 45.37], [3.46, 3.56, 44.31], [2.6, 4.98, 44.07], [-0.32, 0.85, 44.34], [2.09, 2.14, 44.29], [-0.18, 3.39, 43.58], [0.59, 1.99, 43.55], [4.6, 7.1, 43.06], [1.86, 7.63, 42.67], [0.76, 1.4, 42.03], [3.36, 0.67, 41.73], [1.98, 8.44, 41.25], [6.14, 1.21, 41.21], [3.55, 8.57, 40.86], [-0.15, 1.34, 40.21], [-0.91, 2.84, 40.21], [3.82, 3.06, 40.21], [1.66, 1.77, 39.54], [1.84, 4.44, 39.13], [2.57, 3.04, 39.11], [3.56, 6.54, 38.71], [9.46, 0.55, 38.42], [3.26, 2.7, 37.68], [2.33, 0.09, 37.39], [8.77, 0.89, 36.99], [8.04, 2.29, 36.97], [2.9, 8.21, 36.56], [3.57, 3.49, 35.89], [2.81, 4.99, 35.89], [0.1, 0.92, 35.89], [2.31, 2.12, 35.23], [-0.02, 3.36, 34.83], [0.75, 1.98, 34.8], [4.68, 7.17, 34.42], [1.93, 7.65, 34.11], [0.68, 1.21, 33.37], [3.44, 0.73, 33.06], [1.99, 8.42, 32.68], [6.17, 1.21, 32.65], [3.55, 8.57, 32.24], [-0.15, 1.34, 31.59], [-0.91, 2.84, 31.59], [3.82, 3.06, 31.59], [1.66, 1.77, 30.92], [1.77, 4.4, 30.51], [2.59, 3.04, 30.48], [3.5, 6.49, 30.03], [9.38, 0.57, 29.73], [3.48, 2.79, 29.16], [2.2, 0.04, 28.86], [8.67, 0.86, 28.28], [7.91, 2.25, 28.28], [2.83, 8.17, 27.77], [3.46, 3.47, 27.3], [2.82, 5.02, 27.32], [-0.09, 0.86, 27.11], [1.9, 2.37, 27.41], [-0.17, 3.44, 26.24], [0.71, 2.09, 26.37], [4.22, 6.96, 25.72], [1.26, 1.53, 25.0], [-2.92, 5.22, 46.91], [-0.81, 4.1, 46.2], [5.99, 5.2, 45.68], [5.19, 6.57, 45.48], [4.97, 3.93, 45.37], [0.98, 7.86, 44.31], [5.08, 0.68, 44.07], [-2.8, 5.14, 44.34], [-0.39, 6.44, 44.29], [-2.66, 7.68, 43.58], [-1.89, 6.29, 43.55], [7.08, 2.8, 43.06], [4.34, 3.33, 42.67], [-1.72, 5.7, 42.03], [0.88, 4.96, 41.73], [4.46, 4.15, 41.25], [3.66, 5.51, 41.21], [6.03, 4.27, 40.86], [-2.63, 5.63, 40.21], [-3.39, 7.13, 40.21], [1.34, 7.36, 40.21], [-0.82, 6.06, 39.54], [4.32, 0.15, 39.13], [0.09, 7.33, 39.11], [6.04, 2.24, 38.71], [6.98, 4.85, 38.42], [0.78, 6.99, 37.68], [-0.15, 4.39, 37.39], [6.29, 5.19, 36.99], [5.56, 6.59, 36.97], [5.38, 3.92, 36.56], [1.09, 7.78, 35.89], [5.29, 0.69, 35.89], [-2.38, 5.21, 35.89], [-0.17, 6.42, 35.23], [-2.5, 7.65, 34.83], [-1.73, 6.28, 34.8], [7.16, 2.88, 34.42], [4.41, 3.36, 34.11], [-1.8, 5.5, 33.37], [0.96, 5.02, 33.06], [4.47, 4.13, 32.68], [3.69, 5.51, 32.65], [6.03, 4.27, 32.24], [-2.63, 5.63, 31.59], [-3.39, 7.13, 31.59], [1.34, 7.36, 31.59], [-0.82, 6.06, 30.92], [4.25, 0.11, 30.51], [0.11, 7.34, 30.48], [5.98, 2.2, 30.03], [6.9, 4.87, 29.73], [1.0, 7.08, 29.16], [-0.29, 4.34, 28.86], [6.19, 5.15, 28.28], [5.43, 6.54, 28.28], [5.31, 3.87, 27.77], [0.98, 7.76, 27.3], [5.31, 0.73, 27.32], [-2.57, 5.15, 27.1], [-0.6, 6.69, 27.42], [-2.67, 7.73, 26.23], [-1.78, 6.39, 26.37], [6.7, 2.66, 25.72], [-1.21, 5.83, 25.01]], "relaxed_positions_A": [[-2.66, 5.19, 7.63], [4.26, 1.01, 7.33], [3.49, 8.47, 6.85], [5.78, 4.18, 7.29], [-2.06, 8.52, 7.12], [1.29, 5.02, 7.13], [5.68, 0.03, 7.56], [3.87, 2.51, 8.21], [-3.51, 6.68, 8.34], [-1.45, 3.9, 7.25], [7.44, 0.26, 8.03], [4.73, 3.93, 8.62], [-2.83, 8.2, 8.64], [0.02, 4.57, 7.99], [7.31, 1.68, 8.89], [3.72, 5.2, 8.98], [1.16, 0.91, 9.03], [-1.17, 5.63, 8.82], [2.94, 7.86, 9.42], [5.76, 3.74, 9.9], [-1.62, 8.15, 9.79], [0.61, 3.69, 9.35], [3.78, 6.56, 10.19], [6.5, 2.18, 10.32], [-1.05, 6.54, 10.32], [1.28, 2.34, 10.19], [7.91, 2.77, 11.08], [5.45, 6.8, 10.84], [2.93, 2.51, 10.85], [0.55, 6.84, 10.86], [2.93, 5.98, 11.62], [5.39, 1.58, 11.59], [-2.03, 6.0, 11.66], [0.44, 1.69, 11.6], [-1.11, 1.93, 12.18], [-3.59, 6.22, 12.18], [3.84, 1.93, 12.18], [1.37, 6.22, 12.18], [8.2, 0.44, 12.68], [5.72, 4.74, 12.68], [3.24, 0.44, 12.68], [0.76, 4.74, 12.68], [1.24, 7.27, 13.5], [3.72, 2.98, 13.5], [-3.72, 7.27, 13.5], [-1.24, 2.98, 13.5], [2.24, 8.59, 14.05], [4.72, 4.29, 14.05], [-2.72, 8.59, 14.05], [-0.24, 4.29, 14.05], [6.2, 1.32, 14.61], [3.72, 5.61, 14.61], [1.24, 1.32, 14.61], [-1.24, 5.61, 14.61], [3.24, 8.15, 15.43], [5.72, 3.85, 15.43], [-1.72, 8.15, 15.43], [0.76, 3.85, 15.43], [3.84, 6.66, 15.92], [6.32, 2.37, 15.92], [-1.11, 6.66, 15.92], [1.37, 2.37, 15.92], [7.92, 2.58, 16.41], [5.44, 6.88, 16.41], [2.96, 2.58, 16.41], [0.48, 6.88, 16.41], [3.0, 6.02, 17.23], [5.48, 1.73, 17.23], [-1.96, 6.02, 17.23], [0.52, 1.73, 17.23], [-1.12, 1.94, 17.79], [-3.6, 6.23, 17.79], [3.84, 1.94, 17.79], [1.36, 6.23, 17.79], [8.16, 0.41, 18.34], [5.68, 4.71, 18.34], [3.2, 0.41, 18.34], [0.72, 4.71, 18.34], [1.24, 7.32, 19.16], [3.72, 3.02, 19.16], [-3.72, 7.32, 19.16], [-1.24, 3.02, 19.16], [7.14, 0.02, 19.64], [4.66, 4.31, 19.64], [-2.69, 8.56, 19.66], [-0.21, 4.27, 19.66], [6.0, 1.15, 20.14], [3.52, 5.45, 20.14], [1.44, 1.34, 20.13], [-1.04, 5.64, 20.13], [3.14, 8.12, 20.92], [5.62, 3.82, 20.92], [-1.74, 8.15, 20.99], [0.74, 3.86, 20.99], [3.68, 6.57, 21.5], [6.16, 2.28, 21.5], [-1.03, 6.65, 21.56], [1.45, 2.36, 21.56], [7.85, 2.07, 21.75], [5.37, 6.36, 21.75], [2.89, 2.77, 22.52], [0.41, 7.06, 22.52], [2.98, 6.47, 23.14], [5.46, 2.17, 23.14], [-2.11, 5.74, 22.56], [0.37, 1.45, 22.56], [8.75, 1.75, 23.12], [6.27, 6.04, 23.12], [3.88, 2.19, 23.76], [1.4, 6.48, 23.76], [8.19, 0.69, 24.26], [5.71, 4.98, 24.26], [3.62, 0.54, 24.02], [1.14, 4.84, 24.02], [1.44, 7.26, 25.27], [3.92, 2.96, 25.27], [-3.81, 7.58, 23.84], [-1.32, 3.29, 23.84], [2.12, 0.07, 24.75], [-0.35, 4.37, 24.75], [-0.46, 0.94, 46.9], [-3.3, 8.41, 46.19], [8.46, 0.92, 45.67], [7.66, 2.29, 45.47], [2.48, 8.24, 45.36], [3.45, 3.58, 44.3], [2.59, 4.99, 44.06], [-0.34, 0.86, 44.33], [2.07, 2.16, 44.28], [-0.19, 3.4, 43.56], [0.58, 2.01, 43.54], [4.59, 7.11, 43.05], [1.85, 7.64, 42.66], [0.75, 1.41, 42.02], [3.35, 0.68, 41.72], [1.96, 8.46, 41.24], [6.12, 1.23, 41.2], [3.53, 8.58, 40.85], [-0.16, 1.35, 40.2], [-0.92, 2.85, 40.2], [3.8, 3.08, 40.2], [1.65, 1.78, 39.53], [1.83, 4.46, 39.12], [2.56, 3.05, 39.1], [3.55, 6.55, 38.7], [9.44, 0.57, 38.41], [3.24, 2.71, 37.67], [2.31, 0.11, 37.38], [8.76, 0.91, 36.98], [8.02, 2.31, 36.96], [2.89, 8.22, 36.55], [3.55, 3.5, 35.88], [2.8, 5.0, 35.88], [0.09, 0.93, 35.88], [2.3, 2.14, 35.22], [-0.04, 3.37, 34.82], [0.74, 2.0, 34.79], [4.67, 7.19, 34.41], [1.91, 7.67, 34.1], [0.67, 1.22, 33.36], [3.43, 0.74, 33.05], [1.98, 8.44, 32.67], [6.16, 1.23, 32.64], [3.53, 8.58, 32.23], [-0.16, 1.35, 31.58], [-0.92, 2.85, 31.58], [3.8, 3.08, 31.58], [1.65, 1.78, 30.91], [1.76, 4.42, 30.49], [2.58, 3.06, 30.48], [3.48, 6.51, 30.05], [9.37, 0.59, 29.72], [3.47, 2.8, 29.16], [2.17, 0.05, 28.86], [8.66, 0.87, 28.27], [7.89, 2.26, 28.27], [2.83, 8.17, 27.76], [3.46, 3.47, 27.3], [2.8, 5.02, 27.31], [-0.1, 0.87, 27.09], [1.9, 2.36, 27.4], [-0.18, 3.44, 26.24], [0.71, 2.1, 26.36], [4.22, 6.95, 25.75], [1.25, 1.54, 24.99], [-2.93, 5.24, 46.9], [-0.82, 4.11, 46.19], [5.98, 5.22, 45.67], [5.18, 6.58, 45.47], [4.96, 3.95, 45.36], [0.97, 7.87, 44.3], [5.07, 0.7, 44.06], [-2.82, 5.15, 44.33], [-0.4, 6.45, 44.28], [-2.67, 7.7, 43.56], [-1.9, 6.3, 43.54], [7.07, 2.82, 43.05], [4.33, 3.35, 42.66], [-1.73, 5.71, 42.02], [0.87, 4.98, 41.72], [4.44, 4.16, 41.24], [3.64, 5.52, 41.2], [6.01, 4.29, 40.85], [-2.64, 5.65, 40.2], [-3.4, 7.15, 40.2], [1.33, 7.37, 40.2], [-0.83, 6.08, 39.53], [4.31, 0.16, 39.12], [0.08, 7.35, 39.1], [6.03, 2.26, 38.7], [6.96, 4.86, 38.41], [0.76, 7.01, 37.67], [-0.17, 4.4, 37.38], [6.28, 5.2, 36.98], [5.54, 6.6, 36.96], [5.37, 3.93, 36.55], [1.08, 7.8, 35.88], [5.28, 0.71, 35.88], [-2.39, 5.23, 35.88], [-0.18, 6.43, 35.22], [-2.52, 7.67, 34.82], [-1.74, 6.29, 34.79], [7.15, 2.89, 34.41], [4.39, 3.37, 34.1], [-1.81, 5.52, 33.36], [0.95, 5.04, 33.05], [4.46, 4.14, 32.67], [3.68, 5.52, 32.64], [6.01, 4.29, 32.23], [-2.64, 5.65, 31.58], [-3.4, 7.15, 31.58], [1.33, 7.37, 31.58], [-0.83, 6.08, 30.91], [4.24, 0.13, 30.49], [0.1, 7.35, 30.48], [5.96, 2.22, 30.05], [6.89, 4.88, 29.72], [0.99, 7.09, 29.16], [-0.31, 4.34, 28.86], [6.18, 5.16, 28.27], [5.41, 6.55, 28.26], [5.31, 3.88, 27.76], [0.98, 7.76, 27.3], [5.29, 0.73, 27.31], [-2.58, 5.16, 27.09], [-0.59, 6.66, 27.4], [-2.66, 7.74, 26.23], [-1.77, 6.39, 26.36], [6.7, 2.66, 25.75], [-1.22, 5.83, 24.99]], "largest_force_eV_per_A": 0.043}, "notes_on_the_results": {"warnings": ["AlAsO₄'s bare levels, and so the dipole, are those of its partly filled plane, and may be far from a real surface's. So may the line-up, where the crystals hardly bond.", "Alone, the slab of AlAsO₄ has rearranged, moving an atom of Al by 2.1 Å. Its bare levels are that slab's, and the work is measured against it."]}, "run_times": ["structure search with the learned potential PET-MAD and D3 (250 atoms): 983 s on 16 vCPUs (Intel Xeon).", "r²SCAN+rVV10 potentials and edges of a bulk crystal in our DFT code, 2 runs (18 to 26 atoms): 10 to 13 s each on 16 vCPUs (AMD EPYC, Intel Xeon).", "HSE06 band edges of a bulk crystal in our DFT code (18 atoms): 14 s on 16 vCPUs (AMD EPYC).", "HSE06 band edges of a bulk crystal in our DFT code (26 atoms): 10 s on 60 vCPUs (AMD EPYC).", "r²SCAN+rVV10 relaxation of a slab in our DFT code, 3 runs (120 to 250 atoms): 99 to 577 s each on 16 vCPUs (AMD EPYC, Intel Xeon).", "r²SCAN+rVV10 single point of a slab in our DFT code (250 atoms): 237 s on 60 vCPUs (AMD EPYC).", "r²SCAN+rVV10 single point of a slab in our DFT code, 2 runs (120 to 130 atoms): 133 to 230 s each on 16 vCPUs (AMD EPYC, Intel Xeon)."]}